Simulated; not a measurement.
{"formula": "Ba2Pd(OH)6", "space_group": "P2_1/c", "property": "orbital make-up of the electronic states", "method": {"name": "r²SCAN, with Löwdin's projections of the states", "program": "our DFT code", "known_error": "In our tests on 61 crystals, our DFT code and VASP agreed within 0.05 eV on a centre and 1 point on a share nine times in ten, but another choice of orbitals often changes a share by 10 to 60% of itself, and typically moves a centre by 0.1 eV, or by 0.3 for an early metal's d and 0.7 for a metal's p."}, "notes": ["Our DFT code projects the states on free atoms' orbitals, made orthogonal by Löwdin's method, and our own script averages over energy, so counts and shares are approximate.", "A shell's centre is the mean energy of the middle 80% of its filled states, over all its element's atoms, and its marks are the means around their 10% and 90% points. Its count includes its share of the bonds, so a formally empty shell has one too.", "What a shell has below the lowest energy that is counted, as in the 2s bands of N, O and F, is left out, so its count can be short.", "Energies are from the valence-band top, and states are counted down to −12 eV, or −17 for Ba 5p. A shell may have gaps between its marks, so its centre is a mean and needn't be a level. Weight in a distant band can pull a mark far out, and the centre too.", "The shares of the highest filled and the lowest empty state are means over any states that are degenerate with them. Those within 0.3 eV can differ, since a flatter band nearby can outweigh that state.", "The rest of the states lies in shells that aren't named, such as most elements' outer s, or in no orbital, as between the atoms. Most metals' empty p shells aren't projected on, so their neighbours' counts and shares take in part of that weight.", "The empty d shell of Ba is projected on for the shares, and not for the counts.", "The d shell of Ba is wide enough to take in part of the neighbours' states, so its weight in the filled states can be too high.", "These states are calculated without spin–orbit coupling, which would split Ba 5p.", "The remaining notes are on the crystal's structure and ground state.", "In our tests on compounds of Rh, Ir, Pd, Pt or Au with oxygen or a halogen, the gap in r²SCAN was typically 30 to 50% narrower than HSE06's, which may itself be too wide."], "values": {"filled_shells": {"Ba 5p": {"electrons_per_atom": 5.9, "centre_eV": -11.23, "lower_mark_eV": -11.4, "upper_mark_eV": -10.2}, "Pd 4d": {"electrons_per_atom": 8.6, "centre_eV": -1.37, "lower_mark_eV": -4.8, "upper_mark_eV": -0.1}, "O 2p": {"electrons_per_atom": 5.1, "centre_eV": -3.29, "lower_mark_eV": -6.4, "upper_mark_eV": -1.2}, "H 1s": {"electrons_per_atom": 0.3, "centre_eV": -6.09, "lower_mark_eV": -7.1, "upper_mark_eV": -4.2}}, "shares_within_0.3_eV_of_the_valence_band_top_percent": {"Pd 4d": 62, "O 2p": 32, "Ba 5d": 2, "the rest": 4}, "shares_within_0.3_eV_of_the_conduction_band_bottom_percent": {"Pd 4d": 51, "O 2p": 36, "Ba 5d": 4, "H 1s": 1, "the rest": 8}, "shares_of_the_highest_filled_state_percent": {"Pd 4d": 59, "O 2p": 33, "Ba 5d": 2, "the rest": 5}, "shares_of_the_lowest_empty_state_percent": {"Pd 4d": 51, "O 2p": 33, "Ba 5d": 5, "H 1s": 2, "the rest": 9}}, "structure": {"cell": {"a": 6.047, "b": 6.647, "c": 9.95, "beta": 123.28}, "sites": [["Ba", "4e", 0.2942, 0.072, 0.752], ["Pd", "2a", 0, 0, 0], ["O", "4e", 0.1369, 0.0359, 0.2362], ["O", "4e", 0.1763, 0.7263, 0.0384], ["O", "4e", 0.5082, 0.7381, 0.931], ["H", "4e", 0.2639, 0.5731, 0.7988], ["H", "4e", 0.2714, 0.7288, 0.9836], ["H", "4e", 0.3655, 0.1495, 0.4842]], "relaxed_in": "r²SCAN", "starting_structure": "a guess, made by putting other elements into another crystal's structure, and relaxing or resizing it with learned potentials"}, "ground_state": {"method": "r²SCAN", "program": "our DFT code", "energy_above_hull_meV_per_atom": 0, "magnetic_order": "none"}, "notes_on_the_results": {"notes": ["The highest energy at which Ba 5p holds most of the states is −11.00 eV, and the next band begins 3.80 eV above that."]}, "run_times": {"this_property": ["Our DFT code, r²SCAN single point with density of states, 2 runs (30 atoms, 48 k-points, 567-point k-mesh for the density of states): 61 to 74 s each on 16 vCPUs (Intel Xeon).", "Of these, the runs added for the analysis of the shells (methods run: r²SCAN) used 16 vCPU-minutes.", "Of these, the runs added for the analysis of the band edges (methods run: r²SCAN) used 20 vCPU-minutes.", "A calculation may also rest on runs that weren't added for it."]}}